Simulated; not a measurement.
{"title": "Diffusion of Mg through Ti₃SiC₂, as an interstitial", "series": ["Guests in Ti₃SiC₂, between the sites", "Mg in conducting carbides, between the sites"], "method": "Plane-wave PAW DFT in our DFT code, in a neutral periodic cell of the ideal crystal, of fixed size, at 0 K, with no zero-point energy or spin–orbit coupling. The learned potential PET-OMat-S 1.0 proposed starting structures, and gives none of the values. r²SCAN relaxed them with quicker settings: a 2×2×2 k-mesh, a smearing of 0.2 eV, coarser grids, larger cores for a host's late metals, and plane waves that fade out around 390 eV. r²SCAN's energies are single points at those structures, on a 6×6×4 mesh (interpolated from a coarser one) with that cutoff at 390 eV and a search for lower electronic and magnetic states, and are extrapolated from a smearing of 0.1 eV to none. PBEsol, RPBE and optB86b-vdW gave single points on the coarse mesh, with spin only where r²SCAN has moments and with those structures stretched to each one's own lattice, and take r²SCAN's correction for the mesh.", "search": "The potential found 31 forms and tried 121 paths between them. r²SCAN then made 30 relaxations, screened the saddles that could matter by single points, and made 18 climbing-image elastic bands, from bent starts. No saddle's vibrations were calculated. The search lets the guest push out a host atom that stays near, but adds no other defect to the ideal crystal. This is diffusion through the perfect lattice, while in a real film grain boundaries are often much faster.", "definitions": "The migration barrier is the highest saddle of the lowest path found on which the guest can travel without end, over the defect's lowest form. The highest saddle over the guest's own element is the solution energy plus the barrier. The guest comes from hexagonal close-packed Mg. The host's formation energy takes its carbon from diamond. A relaxation volume is by how much the defect would swell the crystal at a fixed shape (which the bulk modulus also assumes), and directions are on the conventional cell's three axes.", "known_errors": "Interstitials' barriers in compounds haven't been checked against measurements. In tests, a final mesh 1.6 times as dense moved 9 barriers by 0.01 eV on average (0.4% of their size, and 0.03 eV at most), and 21 vacancies' formation energies by 0.03 eV on average (1.4% of their size, and 0.13 eV at most). Cells of twice the size moved 14 barriers by 0.09 eV on average (3.0% of their size, and 0.39 eV at most), and 12 vacancies' formation energies by 0.07 eV on average (2.3% of their size, and 0.29 eV at most). VASP in our DFT code's place moved 7 barriers by 0.01 eV on average (0.3% of their size, and 0.02 eV at most), and 4 vacancies' formation energies by 0.01 eV on average (0.3% of their size, and 0.02 eV at most). The search can miss a lower path or form. Of 53 routes that a test searched again, twice as hard and with other potentials, 4 ended with a saddle or a resting form over 0.1 eV lower, and 2 with one that much higher, by up to 23% of the barrier. ", "doubts": ["Some of these results are doubtful; see the notes after them."], "host": {"name": "Ti₃SiC₂", "structure": "layered MAX phase", "space_group": "P6_3/mmc (194)", "r²SCAN lattice constants, Å": [3.067, 3.067, 17.681], "r²SCAN bulk modulus, GPa": 193, "supercell": "192 sites, at least 12.27 Å from their images", "formation energy, eV per atom": {"r²SCAN": -0.97, "PBEsol": -0.93, "RPBE": -0.86, "optB86b-vdW": -0.93}, "r²SCAN mean Bader charges, e": {"Ti": 1.62, "Si": -1.04, "C": -1.92}}, "values": {"migration barrier, eV": {"r²SCAN": 0.22, "PBEsol": 0.16, "RPBE": 0.18, "optB86b-vdW": 0.1}, "solution energy, eV": {"r²SCAN": 2.44, "PBEsol": 2.59, "RPBE": 2.45, "optB86b-vdW": 2.67}, "highest saddle over the guest's own element, eV": {"r²SCAN": 2.65, "PBEsol": 2.75, "RPBE": 2.63, "optB86b-vdW": 2.77}, "directions": "That barrier is for travel within the (0 0 1) plane or any equivalent. No way in all three dimensions was established.", "agreement": "r²SCAN, PBEsol, RPBE and optB86b-vdW put the migration barrier from 0.10 to 0.22 eV, a spread of 55% of r²SCAN's value."}, "rates": {"about": "Each is log₁₀ of a rate in s⁻¹, as ν exp(−E/kT) with that functional's energy. ν is 1.6 THz, the frequency in a sine-shaped well of the limiting hop's r²SCAN height, length and mass. That leaves out the entropy and the number of equivalent hops, which can add two or more decades, and an error of 0.1 eV is 0.75 decades at 400 °C. Where the barrier is under a few kT, this law doesn't hold.", "one interstitial's passages over the highest saddle": {"100 °C": {"r²SCAN": 9.3, "PBEsol": 10.0, "RPBE": 9.8, "optB86b-vdW": 10.8}, "400 °C": {"r²SCAN": 10.6, "PBEsol": 11.0, "RPBE": 10.8, "optB86b-vdW": 11.4}, "800 °C": {"r²SCAN": 11.2, "PBEsol": 11.4, "RPBE": 11.4, "optB86b-vdW": 11.7}}}, "the lowest form, in r²SCAN": {"form": "The guest is on a site of Si, 0.07 Å from its centre. Empty or shared site: Si (5.4 Å from the guest). An atom of Si (4.0 Å from the guest) lies off the sites, 2.36 Å from an atom of Si. An atom of Si (6.2 Å from the guest) lies off the sites, 2.36 Å from an atom of Si.", "guest's nearest atoms' distances, Å": {"Ti": [2.76, 2.76, 2.76, 2.76, 2.8, 2.8], "Si": [2.89, 2.89, 2.93, 2.94, 2.99, 3.03]}, "guest's moment, μB": 0.0, "relaxation volume, Å³": 16.3, "atoms around the guest (x y z from it, Å)": "Ti -0.06 1.76 -2.12; Ti -0.06 1.76 2.12; Ti 1.50 -0.94 -2.12; Ti 1.50 -0.94 2.13; Ti -1.63 -0.94 -2.07; Ti -1.63 -0.94 2.07; Si -1.19 -2.63 0.00; Si 1.39 2.54 0.00; Si 2.93 -0.10 0.00; Si -2.92 0.33 0.00; Si -1.50 2.59 0.00; Si 1.58 -2.58 0.00"}, "the highest saddle, in r²SCAN": {"on a hop in which": "an atom of Si moves 1.47 Å, an atom of Si moves 1.47 Å and the guest moves 1.36 Å", "guest's nearest atoms' distances, Å": {"Si": [2.47, 2.49, 2.56, 2.87], "Ti": [2.57, 2.57, 2.89, 2.89, 2.93, 2.93], "C": [3.19, 3.19]}, "guest's Bader charge, e": 1.46, "guest's Bader volume, Å³": 5.5, "guest's moment, μB": 0.0, "relaxation volume, Å³": 16.2, "atoms around the guest (x y z from it, Å)": "Si 1.16 -2.18 0.00; Si -1.26 2.14 0.00; Si -2.26 -1.19 0.00; Ti 1.16 0.73 -2.18; Ti 1.16 0.73 2.18; Si 2.47 1.47 0.00; Ti -0.45 -1.99 -2.04; Ti -0.45 -1.99 2.04; Ti -1.99 0.68 -2.04; Ti -1.99 0.68 2.04; C -0.43 -0.20 -3.15; C -0.43 -0.20 3.15"}, "path": {"about": "Energies here are r²SCAN's with the quicker settings, over form A, which is the lowest with the final ones. These hops can be repeated without end, and each round advances the guest by 2.66 Å along [1 2 0] on average.", "forms": {"A": {"energy, eV": 0.0, "form": "The guest is on a site of Si, 0.07 Å from its centre. Empty or shared site: Si (5.4 Å from the guest). An atom of Si (4.0 Å from the guest) lies off the sites, 2.36 Å from an atom of Si. An atom of Si (6.2 Å from the guest) lies off the sites, 2.36 Å from an atom of Si."}, "B": {"energy, eV": 0.12, "form": "The guest lies off the sites, 0.88 Å from the nearest. Empty or shared site: Si (0.9 Å from the guest). An atom of Si (2.4 Å from the guest) lies off the sites, 2.3 Å from an atom of Si."}, "C": {"energy, eV": 0.06, "form": "The guest is on a site of Si, 0.31 Å from its centre. Empty or shared site: Si (3.4 Å from the guest). An atom of Si (2.6 Å from the guest) lies off the sites, 2.33 Å from an atom of Si. An atom of Si (3.7 Å from the guest) lies off the sites, 2.31 Å from an atom of Si."}}, "hops": [{"from": "B", "to": "A", "in which": "an atom of Si moves 2.06 Å, an atom of Si moves 1.49 Å and an atom of Si moves 1.3 Å", "top, eV": 0.12}, {"from": "A", "to": "C", "in which": "an atom of Si moves 1.14 Å", "top, eV": 0.07}, {"from": "C", "to": "B", "in which": "an atom of Si moves 0.84 Å and an atom of Si moves 0.74 Å", "top, eV": 0.12}, {"from": "B", "to": "B", "in which": "an atom of Si moves 1.47 Å, an atom of Si moves 1.47 Å and the guest moves 1.36 Å", "top, eV": 0.21}]}, "notes_on_the_results": {"doubts": ["With the quicker settings r²SCAN also found a structure 0.21 eV under the lowest interstitial, in which the defect has come apart or disordered the host. It isn't counted."]}, "run_times": ["r²SCAN relaxation of the perfect supercell, in our DFT code (192 atoms): 189 s on 16 vCPUs (AMD EPYC).", "r²SCAN single points at the full cutoff, on the fine mesh with a search for lower electronic states, and on the coarse mesh, in our DFT code (192 atoms): 1,131 s on 32 vCPUs (AMD EPYC).", "single points in PBEsol, RPBE, optB86b-vdW, in our DFT code (192 atoms): 349 s on 8 vCPUs (AMD EPYC).", "relaxations of a reference crystal or molecule in each functional, in our DFT code, 10 runs (2 to 12 atoms): 4 to 38 s each on 8 vCPUs (AMD EPYC).", "a search for forms and paths with the learned potential PET-OMat-S 1.0, which only proposes structures, 2 runs (193 atoms): 2,003 to 2,199 s each on 8 vCPUs (AMD EPYC, Intel Xeon).", "a stretch of the search for the lowest path, which is many r²SCAN relaxations and elastic bands, in our DFT code (193 atoms): 1,186 s on one H100.", "r²SCAN single points at the full cutoff, on the fine mesh with a search for lower electronic states, and on the coarse mesh, in our DFT code, 6 runs (193 atoms): 50 to 56 s each on one H100.", "single points in PBEsol, RPBE, optB86b-vdW, in our DFT code (193 atoms): 50 s on one H100."]}